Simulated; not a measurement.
{"formula": "LaAg2GaGe", "space_group": "P4/nmm", "property": "plasma frequency and Fermi velocity", "method": {"name": "r²SCAN", "program": "The DFT code and BoltzTraP2 26.3.1", "known_error": "In our tests on 28 metals, its plasma frequencies missed the measured ones by 13% in the median and were mostly too high, most of all in the magnets Fe and FeSn, at 1.7 and 2.6 times the measured."}, "notes": ["BoltzTraP2 interpolated the bands from 1632 irreducible k-points. The sums over the Fermi surface are at 300 K, without spin–orbit coupling. The plasma frequency is Drude's, unscreened. All electrons are taken to have one mean free path λ, which isn't calculated. Correlations that make electrons heavier are left out."], "structure": {"origin_choice": 2, "cell": {"a": 4.376, "c": 10.996}, "sites": [["La", "2c", 0.25, 0.25, 0.2441], ["Ag", "2a", 0.75, 0.25, 0], ["Ag", "2c", 0.25, 0.25, 0.6301], ["Ga", "2b", 0.75, 0.25, 0.5], ["Ge", "2c", 0.25, 0.25, 0.8606]], "relaxed_in": "r²SCAN", "starting_structure": "a guess, made by putting other elements into a known structure and scaling its cell"}, "values": {"plasma_frequency_eV": 4.62, "rms_fermi_velocity_1e5_m_per_s": 6.9, "resistivity_times_mean_free_path_1e-16_ohm_m2": 16.8, "lowest_plasma_frequency_eV": 3.98, "highest_plasma_frequency_eV": 4.91, "resistivity_times_mean_free_path_along_best_axis_1e-16_ohm_m2": 14.5, "resistivity_times_mean_free_path_along_worst_axis_1e-16_ohm_m2": 24.4}, "ground_state": {"method": "r²SCAN", "program": "dft", "energy_above_hull_meV_per_atom": 54, "magnetic_order": "none"}, "notes_on_the_results": {"notes": ["The plasma frequency is 4.91 eV in the ab plane and 3.98 along c, with a root mean square of 4.62. On their own k-mesh, these sums have 0.36 states per eV and atom at the Fermi level.", "The resistivity times λ is 14.5 × 10⁻¹⁶ Ω m² in the ab plane and 24.4 along c, with a harmonic mean of 16.8."]}, "run_times": {"this_property": ["r²SCAN single point with band energies (10 atoms, 256 k-points, bands at 50 k-points): 19 s on 4 vCPUs (AMD EPYC).", "r²SCAN single point with band energies, 9 runs (10 atoms, 256 k-points): from 11 s (bands at 105 k-points) to 31 s (bands at 320 k-points) on 16 vCPUs (AMD EPYC), summing to 2.9 min.", "BoltzTraP2, band interpolation and Boltzmann transport, 5 runs (10 atoms, 5 bands): from 5 s (50 irreducible k-points) to 20 s (1,632 irreducible k-points) on 4 vCPUs (AMD EPYC), summing to 47 s.", "Together these used 51 vCPU-minutes."]}}